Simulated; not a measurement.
{"material": "amorphous Si₁₄Ge₉Se₇₇", "family": "chalcogenide glasses", "design": {"Ge": 9, "As": 0, "Sb": 0, "Si": 14, "Ga": 0, "chalcogens": {"Se": 100}}, "nominal_atomic_percent": {"Si": 14, "Ge": 9, "Se": 77.0}, "method": "One small cell of this glass, which a learned potential quenched from the melt. r²SCAN-D3 in the DFT code relaxed the atoms without spin, in a cell whose volume the potential had set, and HSE06 was run on the result. A gap lies between a cell's highest filled and lowest empty levels at Γ. The gap without tail states leaves about four orbitals per hundred atoms out of each band. The formation energy is from the elements' crystals, with no correction. The quench is many orders of magnitude faster than any real melt's, and the glass has no hydrogen or pores, so a deposited film may be denser or lighter. This composition may crystallise or unmix when it is really melted. In tests r²SCAN-D3 lowered the potential's resting cells by 20 to 75 meV/atom, so the potential's structures are approximate.", "check_against_measurements": "None of these values has been checked against measurements.", "atoms_in_the_cell": {"Ge": 7, "Se": 61, "Si": 11}, "shows_crystalline_order": false, "formation_energy_ev_per_atom": -0.216, "r2scan_gap_ev": 1.408, "r2scan_gap_without_tail_states_ev": 1.987, "hse06_gap_ev": 2.033, "hse06_gap_without_tail_states_ev": 2.644, "relaxation": {"converged": true, "steps": 22, "energy_change_ev": -2.744, "largest_force_left_ev_per_angstrom": 0.055}, "structure_from_the_learned_potential": {"cubic_cell_side_angstrom": 13.746, "positions_angstrom": {"Ge": [[4.858, 4.358, 4.519], [6.712, 10.27, 3.171], [11.58, 0.138, 2.222], [6.334, 5.742, 7.383], [8.767, 7.949, 1.381], [13.704, 6.497, 7.15], [11.138, 4.959, 5.104]], "Se": [[9.937, 9.55, 4.435], [13.287, 5.79, 9.389], [7.044, 0.627, 8.728], [2.729, 3.687, 9.823], [3.823, 0.788, 1.099], [10.649, 9.163, 2.225], [0.33, 0.158, 13.584], [5.607, 8.522, 13.331], [5.288, 0.161, 7.216], [13.541, 1.968, 8.91], [8.99, 5.342, 4.163], [13.215, 1.684, 1.462], [5.728, 3.945, 2.344], [7.923, 8.959, 13.109], [3.141, 2.716, 4.374], [8.033, 10.461, 8.76], [3.321, 11.595, 3.359], [9.223, 2.545, 1.602], [6.404, 3.715, 6.176], [3.125, 10.955, 13.027], [10.522, 12.772, 0.39], [8.003, 7.328, 6.783], [9.906, 1.271, 3.472], [3.416, 12.001, 9.572], [4.69, 4.938, 12.669], [0.061, 1.566, 5.141], [6.762, 9.314, 7.149], [11.302, 1.974, 12.024], [10.688, 9.065, 11.336], [12.165, 12.371, 10.738], [6.23, 11.541, 1.198], [12.2, 4.342, 3.077], [10.216, 10.369, 7.899], [1.368, 8.411, 7.055], [4.153, 6.68, 7.11], [7.456, 6.722, 10.712], [9.637, 5.87, 0.504], [11.097, 8.521, 9.068], [11.773, 7.093, 5.922], [11.395, 13.478, 6.884], [10.799, 3.431, 6.913], [12.586, 12.097, 3.454], [4.079, 6.574, 4.753], [9.516, 1.216, 10.708], [0.985, 11.885, 6.369], [8.545, 11.423, 4.204], [6.109, 0.437, 3.794], [3.771, 7.337, 10.247], [3.376, 0.35, 8.533], [2.281, 12.598, 11.558], [6.993, 7.915, 2.937], [13.369, 10.009, 6.798], [1.089, 5.941, 12.483], [5.886, 1.248, 10.687], [4.877, 10.438, 4.713], [2.21, 7.591, 0.04], [7.678, 1.636, 12.134], [0.647, 9.295, 10.65], [1.08, 4.535, 6.444], [13.231, 10.209, 0.087], [6.841, 4.785, 9.506]], "Si": [[4.691, 1.971, 2.853], [0.771, 4.027, 8.658], [12.398, 1.793, 6.921], [12.608, 10.3, 11.643], [10.047, 4.562, 2.323], [1.383, 9.489, 12.787], [2.964, 5.461, 11.269], [12.003, 13.626, 12.642], [13.096, 13.164, 5.403], [4.865, 12.94, 2.357], [5.422, 6.887, 11.755]]}}, "structure_relaxed_by_dft": {"cubic_cell_side_angstrom": 13.746, "positions_angstrom": {"Ge": [[4.502, 4.642, 4.385], [6.946, 10.524, 3.253], [11.618, 0.148, 2.011], [6.025, 5.775, 7.411], [8.852, 7.965, 1.39], [13.403, 6.433, 7.352], [10.885, 4.766, 5.298]], "Se": [[10.164, 9.408, 4.411], [13.055, 5.594, 9.561], [6.777, 1.405, 8.733], [2.548, 3.64, 10.048], [4.299, 1.02, 0.79], [10.85, 8.988, 2.211], [0.059, 0.954, 13.02], [5.833, 8.367, 13.333], [5.707, 13.36, 7.595], [13.668, 1.758, 8.88], [8.697, 4.959, 4.412], [12.982, 1.952, 1.249], [5.796, 4.387, 2.382], [8.111, 8.971, 13.064], [2.884, 3.018, 3.725], [7.571, 10.089, 9.309], [3.522, 11.864, 3.095], [9.065, 2.467, 1.55], [5.664, 3.743, 6.234], [3.964, 10.991, 12.295], [10.821, 12.608, 0.179], [7.677, 7.362, 6.678], [9.794, 1.024, 3.245], [2.481, 12.261, 9.108], [4.773, 4.829, 12.568], [0.0, 1.457, 5.101], [6.708, 9.397, 7.239], [10.457, 1.45, 11.218], [11.308, 9.193, 12.169], [12.62, 12.364, 10.608], [6.702, 11.846, 1.29], [11.965, 4.371, 3.231], [9.853, 10.386, 8.903], [1.032, 8.368, 7.33], [3.914, 6.886, 7.17], [7.632, 6.51, 10.655], [9.257, 5.718, 0.662], [10.952, 8.589, 9.912], [11.399, 6.907, 6.217], [11.447, 13.266, 6.866], [10.755, 3.168, 7.056], [12.675, 12.155, 3.245], [3.97, 6.901, 4.802], [9.046, 13.326, 10.733], [0.932, 11.541, 6.025], [8.937, 11.374, 4.282], [6.021, 0.881, 3.844], [3.922, 7.328, 10.261], [3.465, 0.2, 7.828], [2.782, 12.818, 11.384], [7.087, 8.168, 2.956], [13.269, 10.189, 7.413], [1.298, 6.182, 12.695], [5.946, 1.506, 10.846], [5.037, 10.955, 4.659], [2.639, 7.772, 0.059], [7.189, 13.505, 12.025], [0.989, 9.364, 10.687], [0.929, 4.577, 6.59], [0.442, 10.827, 0.098], [6.753, 4.715, 9.401]], "Si": [[4.765, 2.35, 2.612], [0.647, 3.924, 8.781], [12.423, 1.617, 6.947], [13.159, 10.525, 11.846], [9.778, 4.435, 2.473], [2.067, 9.722, 12.656], [2.998, 5.498, 11.307], [11.879, 0.012, 12.265], [13.086, 13.025, 5.278], [5.166, 13.232, 2.263], [5.63, 6.764, 11.71]]}}, "run_times": ["a learned potential's quench at 0.5 K/ps in LAMMPS, 4 melts to a run, 4 runs (400 atoms): 3,997 to 4,931 s each on 4 vCPUs (AMD EPYC, Intel Xeon).", "a learned potential's quench of 6 small cells in LAMMPS (79 atoms): 216 s on 4 vCPUs (AMD EPYC).", "r²SCAN-D3 relaxation, 6 runs (78 to 79 atoms): 128 to 759 s each on 16 vCPUs (AMD EPYC, Intel Xeon).", "r²SCAN-D3 single point, 6 runs (78 to 79 atoms): 9 to 36 s each on 16 vCPUs (AMD EPYC, Intel Xeon).", "HSE06 single point, 6 runs (78 to 79 atoms): 22 to 64 s each on 16 vCPUs (AMD EPYC, Intel Xeon)."]}